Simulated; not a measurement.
{"material": "P4/mmm Sr₂Nb₅O₉(001) on P6₃/m Si₃N₄(10-10)", "family": "metals on semiconductors and insulators", "design": {"substrate": "Si3N4", "film": "Sr2Nb5O9", "fit": 1}, "method": "One abrupt interface between two stoichiometric slabs in vacuum, at 0 K, with the film strained to the substrate. Each crystal was relaxed beforehand in r²SCAN+rVV10 in VASP. The learned potential PET-MAD ranked its faces and endings, and with D3 chose the arrangement, and but for a ferromagnet set the film's thinning and inner displacements and each slab's far face, which DFT holds as they are. r²SCAN+rVV10 in our DFT code (PAW, 480 eV, dipole correction) relaxed up to 6 Å on each side of the interface, and the same atoms of each slab alone, for up to three pairs of endings. The values are those of the pair with the highest work of separation less what its two cuts cost in the potential. Band edges are those of the unstrained bulk crystals in HSE06, plus any spin–orbit shift from r²SCAN in VASP, lined up by the atoms' potentials in each slab's middle, and followed to the interface along any field there.", "check_against_measurements": {"summary": "The barriers were compared with published measurements on 249 pairs, whatever face was measured and with a pair's two barriers related by its measured gap, and were 0.45 eV off for electrons and 0.53 for holes (root mean square), with the largest misses on wide gaps. Their differences between two substrates under one metal beat predicting none, though for electrons only narrowly without the gaps of over 5 eV, but those between two metals on one substrate didn't: they were 0.44 eV off against 0.38, though 70% of those measured at 0.2 eV or more had the right sign. The works were compared with those of 62 pairs, mostly from liquid drops on ceramics or glass and then raised by 28% (the median by which the solid metals' calculated surface energies exceed their liquids' measured surface tensions), and were 0.76 J/m² too high on average, most of all on nitrides, SiC and diamond, and their differences were worse than predicting none (1.04 against 0.54 J/m²). The dipole is unchecked. Where two metals' barriers were calculated to differ by 0.65 eV or more, the measured difference was typically a third of that, so a ranking of metals is the calculation's, and may not hold in real contacts. The 25 electron barriers that were calculated at 0.6 eV or less, with 1.5 eV or more for holes, were 0.5 eV too low on average. About a fifth of the library was added after this comparison: most of its magnets, ordered alloys and semimetals, every crystal of over 24 atoms, and those with Pr, Nd or a noble gas. Eleven electron barriers with those metals, seven of them Cr's, were then 0.77 eV off, or 0.43 without Cr on BN, which was 2.2 eV too low. Three more were stopped unfinished.", "properties": {"electron barrier": {"bar": "missed, with an error in a change of substrate of 0.63 eV, against a bar of 0.40 and 1.31 for predicting no change", "least_change_taken_as_resolved": "0.65 eV"}, "hole barrier": {"bar": "missed, with an error in a change of substrate of 0.80 eV, against a bar of 0.40 and 1.71 for predicting no change", "least_change_taken_as_resolved": "0.8 eV"}}, "failed": {"a barrier's change between two metals on one substrate": "an error of 0.44 eV, against a bar of 0.40 and 0.38 for predicting no change", "work of separation": "an error in a change of 1.04 J/m², against a bar of 0.45 and 0.54 for predicting no change"}}, "known_limit": "Against measurements of liquid metals on crystals with a gap, this method's works of separation did worse than predicting no change. They are those of ideal, clean faces, and can be many times the measured ones, above all on diamond, SiC and nitrides. Where a line on other endings gives only their values, their warnings weren't printed. Such an ending may have a field, charge in its bands, next to no gap or rearranged atoms, as about half of those in a test of junctions did.", "warnings": ["Nothing tests whether the two crystals would react, or whether this interface could be grown. Other faces, endings or oxygen contents can give very different values."], "caution": "Some of these results are doubtful; see the notes after them.", "substrate": {"formula": "Si3N4", "space_group": "P6_3/m", "lattice_lengths_A": [7.597, 7.597, 2.903], "face": "(10-10)", "cells_in_the_ending": 1, "outer_planes_before_relaxing": "Si, N₃ at 0.6 Å, Si at 1.1 Å, Si at 1.5 Å", "hse06_gap_eV": 5.79, "spin_orbit_coupling_included": false, "bare_ionisation_energy_eV": 7.54, "bare_electron_affinity_eV": 1.75}, "film": {"formula": "Sr2Nb5O9", "space_group": "P4/mmm", "lattice_lengths_A": [4.14, 4.14, 12.001], "face": "(001)", "cells_in_the_ending": 1, "outer_planes_before_relaxing": "SrO, NbO₂ at 2.0 Å", "bare_work_function_eV": 1.11}, "fit": "5 cells of Sr₂Nb₅O₉(001) on 4 of Si₃N₄(10-10), with [110] along [0001], in 88.2 Å² and 248 atoms; the film is strained by +3.8% and −0.8% in the plane and −0.7% along its normal", "values": {"electron_barrier_eV": 2.35, "hole_barrier_eV": 3.44, "work_of_separation_J_per_m2": 1.98, "shortest_distance_across_A": 1.63, "interface_dipole_eV": -2.99}, "standard_errors": {"work_of_separation_J_per_m2": 0.01, "electron_barrier_eV": 0.66, "hole_barrier_eV": 0.66, "interface_dipole_eV": 0.34, "shortest_distance_across_A": 0.02}, "definitions": {"electron_barrier_eV": "The substrate's conduction edge less the Fermi level.", "hole_barrier_eV": "The Fermi level less the substrate's valence edge.", "work_of_separation_J_per_m2": "The energy to part the interface into two relaxed slabs, with the film still strained.", "shortest_distance_across_A": "The shortest distance between an atom of the substrate and one of the film.", "interface_dipole_eV": "How far joining raises the film's levels against the substrate's, from where a common vacuum level puts them.", "standard_errors": "Rough allowances for tied endings, a field in a slab or charge in r²SCAN's bands. They aren't statistical, and leave out the method's own error."}, "search": ["the learned potential PET-MAD, with D3's dispersion, relaxed 32 placings of 2 pairs of endings, and has a work of separation of 2.15 J/m² for this one", "Si₃N₄ ends, before relaxing and in one cell of its face, in Si, N₃ at 0.6 Å, Si at 1.1 Å, Si at 1.5 Å", "Sr₂Nb₅O₉ ends, before relaxing and in one cell of its face, in SrO, NbO₂ at 2.0 Å"], "other_endings": ["in the same DFT with Sr₂Nb₅O₉ ending in NbO₂, Nb₂O at 2.1 Å, which ranks 0.02 J/m² behind: electron barrier 3.67 eV, hole barrier 2.12 eV, dipole −2.30 eV and work of separation 1.99 J/m²", "another pair of endings ties with the first, in this ranking or in the potential's alone, so its values could have come first"], "bonding": "shortest distance across 1.63 Å (O–Si, the film's atom first); contacts within 1.17 times their covalent radii and 0.7 Å of both atoms' shortest: O–Si 1.1 per nm² at 1.63 Å, Sr–N 13.6 per nm² at 2.68–3.01 Å, Sr–Si 10.2 per nm² at 2.92–3.42 Å", "structure": {"cell_A": [[-5.805, 0.0, 0.0], [-2.903, -15.194, 0.0], [0.0, 0.0, 43.2]], "symbols": "Si N N N Si Si N N Si Si N N N Si Si N N N Si Si N N Si Si N N N Si Si N N N Si Si N N Si Si N N N Si Si N N N Si Si N N Si Si N N N Si Si N N N Si Si N N Si Si N N N Si Si N N N Si Si N N Si Si N N N Si Si N N N Si Si N N Si Si N N N Si Si N N N Si Si N N Si Si N N N Si Si N N N Si Si N N Si Si N N N Si Si N N N Si Si N N Si Si N N N Si Si N N N Si Si N N Si Si N N N Si Si N N N Si Si N N Si Si N N N Si O O Nb Nb Nb O Nb O O Sr O Nb O O O Sr O O Nb Nb Nb O Nb O O Sr O Nb O O O Sr O O Nb Nb Nb O Nb O O Sr O Nb O O O Sr O O Nb Nb Nb O Nb O O Sr O Nb O O O Sr O O Nb Nb Nb O Nb O O Sr O Nb O O O Sr", "substrate_atoms": 168, "positions_from_the_learned_potential_A": [[-5.08, -0.23, 6.8], [-3.63, -3.8, 6.62], [-3.63, -1.03, 6.74], [-5.08, -6.21, 6.92], [-3.63, -5.27, 7.32], [-3.63, -2.59, 7.69], [-5.08, -2.32, 8.65], [-3.63, -5.25, 9.08], [-5.08, -5.19, 10.02], [-5.08, -2.2, 10.38], [-3.63, -1.36, 10.83], [-5.08, -6.58, 11.04], [-5.08, -3.79, 11.05], [-3.63, -7.38, 11.54], [-5.08, -4.01, 12.77], [-3.63, -0.0, 13.25], [-3.63, -4.82, 13.27], [-5.08, -2.43, 13.47], [-3.63, -1.59, 13.92], [-3.63, -6.22, 14.29], [-5.08, -6.19, 15.24], [-3.63, -1.41, 15.64], [-5.08, -1.38, 16.59], [-5.08, -6.0, 16.96], [-3.63, -5.17, 17.41], [-5.08, -2.78, 17.61], [-5.08, -7.6, 17.64], [-3.63, -3.58, 18.11], [-5.08, -0.22, 19.35], [-3.63, -3.8, 19.82], [-3.63, -1.02, 19.82], [-5.07, -6.25, 20.13], [-3.62, -5.37, 20.53], [-3.63, -2.41, 20.83], [-5.08, -2.32, 21.77], [-3.62, -5.02, 22.23], [-5.0, -4.88, 23.25], [-5.09, -2.06, 23.48], [-3.64, -1.18, 23.96], [-5.06, -6.33, 24.23], [-5.11, -3.54, 24.25], [-3.63, -7.24, 24.82], [-2.18, -0.23, 6.8], [-6.53, -3.8, 6.62], [-0.73, -1.03, 6.74], [-2.18, -6.21, 6.92], [-6.53, -5.27, 7.32], [-0.73, -2.59, 7.69], [-2.18, -2.32, 8.65], [-6.53, -5.25, 9.08], [-2.18, -5.19, 10.02], [-2.18, -2.2, 10.38], [-0.73, -1.36, 10.83], [-2.18, -6.58, 11.04], [-2.18, -3.79, 11.05], [-6.53, -7.38, 11.54], [-2.18, -4.01, 12.77], [-0.73, -0.0, 13.25], [-6.53, -4.82, 13.27], [-2.18, -2.43, 13.47], [-0.73, -1.59, 13.92], [-6.53, -6.22, 14.29], [-2.18, -6.19, 15.24], [-0.73, -1.41, 15.64], [-2.18, -1.38, 16.59], [-2.18, -6.0, 16.96], [-6.53, -5.17, 17.41], [-2.18, -2.78, 17.61], [-2.18, -7.6, 17.64], [-0.73, -3.58, 18.11], [-2.18, -0.22, 19.35], [-6.53, -3.82, 19.87], [-0.73, -1.01, 19.83], [-2.18, -6.25, 20.12], [-6.53, -5.42, 20.54], [-0.73, -2.4, 20.84], [-2.18, -2.33, 21.78], [-6.53, -5.37, 22.36], [-2.25, -4.87, 23.27], [-2.18, -2.06, 23.48], [-0.74, -1.03, 23.75], [-2.17, -6.32, 24.25], [-2.15, -3.54, 24.28], [-6.53, -6.96, 23.62], [-5.08, -7.83, 6.8], [-3.63, -11.4, 6.62], [-3.63, -8.63, 6.74], [-5.08, -13.8, 6.92], [-3.63, -12.86, 7.32], [-3.63, -10.19, 7.69], [-5.08, -9.92, 8.65], [-3.63, -12.85, 9.08], [-5.08, -12.78, 10.02], [-5.08, -9.79, 10.38], [-3.63, -8.96, 10.83], [-5.08, -14.18, 11.04], [-5.08, -11.39, 11.05], [-3.63, -14.98, 11.54], [-5.08, -11.61, 12.77], [-3.63, -7.6, 13.25], [-3.63, -12.42, 13.27], [-5.08, -10.03, 13.47], [-3.63, -9.19, 13.92], [-3.63, -13.82, 14.29], [-5.08, -13.79, 15.24], [-3.63, -9.0, 15.64], [-5.08, -8.97, 16.59], [-5.08, -13.6, 16.96], [-3.63, -12.77, 17.41], [-5.08, -10.37, 17.61], [-5.08, -15.19, 17.64], [-3.63, -11.18, 18.11], [-5.08, -7.81, 19.35], [-3.63, -11.45, 19.85], [-3.63, -8.63, 19.81], [-5.09, -13.86, 20.16], [-3.63, -13.03, 20.55], [-3.62, -10.02, 20.8], [-5.06, -10.0, 21.72], [-3.64, -13.0, 22.43], [-5.16, -12.43, 23.32], [-5.05, -9.61, 23.4], [-3.61, -8.7, 23.76], [-5.12, -13.93, 24.32], [-5.08, -11.06, 24.26], [-3.65, -14.52, 23.64], [-2.18, -7.83, 6.8], [-6.53, -11.4, 6.62], [-6.53, -8.63, 6.74], [-7.98, -13.8, 6.92], [-6.53, -12.86, 7.32], [-6.53, -10.19, 7.69], [-2.18, -9.92, 8.65], [-6.53, -12.85, 9.08], [-7.98, -12.78, 10.02], [-2.18, -9.79, 10.38], [-6.53, -8.96, 10.83], [-7.98, -14.18, 11.04], [-2.18, -11.39, 11.05], [-6.53, -14.98, 11.54], [-7.98, -11.61, 12.77], [-6.53, -7.6, 13.25], [-6.53, -12.42, 13.27], [-2.18, -10.03, 13.47], [-6.53, -9.19, 13.92], [-6.53, -13.82, 14.29], [-7.98, -13.79, 15.24], [-6.53, -9.0, 15.64], [-2.18, -8.97, 16.59], [-7.98, -13.6, 16.96], [-6.53, -12.77, 17.41], [-2.18, -10.37, 17.61], [-7.98, -15.19, 17.64], [-6.53, -11.18, 18.11], [-2.18, -7.81, 19.35], [-6.53, -11.42, 19.81], [-6.53, -8.61, 19.84], [-7.98, -13.86, 20.16], [-6.53, -12.97, 20.56], [-6.52, -10.03, 20.81], [-2.19, -10.01, 21.72], [-6.54, -12.65, 22.29], [-7.92, -12.43, 23.33], [-2.17, -9.62, 23.4], [-6.52, -8.65, 23.59], [-7.98, -13.93, 24.32], [-2.13, -11.07, 24.28], [-6.56, -14.84, 24.74], [-5.11, -13.41, 36.58], [-2.2, -1.25, 36.58], [-6.55, -14.92, 36.46], [-5.1, -13.41, 34.54], [-2.2, -1.26, 34.53], [-3.65, -14.93, 34.42], [-6.55, -14.93, 32.51], [-5.1, -13.41, 32.35], [-2.2, -1.25, 32.35], [-3.65, -14.98, 30.66], [-6.52, -14.97, 30.47], [-6.53, -15.02, 28.61], [-5.1, -13.66, 28.55], [-2.39, -1.32, 28.43], [-6.61, -15.06, 26.36], [-3.62, -14.96, 26.83], [-5.11, -1.25, 36.58], [-5.1, -4.29, 36.58], [-0.75, -2.77, 36.46], [-5.1, -1.25, 34.54], [-5.1, -4.3, 34.53], [-3.65, -2.77, 34.42], [-0.75, -2.77, 32.51], [-5.1, -1.25, 32.35], [-5.1, -4.29, 32.35], [-3.58, -2.86, 30.59], [-0.96, -2.51, 30.49], [-0.69, -2.83, 28.59], [-5.22, -1.07, 28.66], [-5.08, -4.07, 28.87], [-0.55, -2.51, 26.74], [-3.63, -2.8, 26.38], [-5.11, -7.33, 36.58], [-5.1, -10.37, 36.58], [-6.55, -8.84, 36.46], [-5.1, -7.33, 34.54], [-5.1, -10.37, 34.53], [-3.65, -8.85, 34.42], [-6.55, -8.85, 32.51], [-5.1, -7.33, 32.35], [-5.1, -10.37, 32.35], [-3.51, -8.87, 30.5], [-6.66, -8.92, 30.4], [-6.33, -8.8, 28.44], [-4.96, -7.37, 28.59], [-4.96, -10.33, 28.59], [-6.67, -9.23, 26.69], [-3.38, -9.76, 26.32], [-2.2, -4.29, 36.58], [-2.2, -7.33, 36.58], [-3.65, -5.8, 36.46], [-2.2, -4.29, 34.54], [-2.2, -7.33, 34.53], [-6.56, -5.81, 34.42], [-3.65, -5.81, 32.51], [-2.2, -4.29, 32.35], [-2.2, -7.33, 32.35], [-6.47, -5.88, 30.49], [-3.59, -5.76, 30.4], [-3.49, -5.93, 28.44], [-2.01, -4.33, 28.52], [-2.05, -7.27, 28.5], [-3.92, -5.2, 26.8], [-6.44, -4.96, 26.12], [-2.2, -10.37, 36.58], [-8.0, -13.4, 36.58], [-3.65, -11.88, 36.46], [-2.2, -10.37, 34.54], [-8.0, -13.41, 34.53], [-6.56, -11.89, 34.42], [-3.65, -11.89, 32.51], [-2.2, -10.37, 32.35], [-8.01, -13.41, 32.35], [-6.43, -11.79, 30.56], [-3.82, -12.05, 30.48], [-3.5, -12.01, 28.57], [-2.14, -10.63, 28.59], [-7.97, -13.48, 28.56], [-3.86, -12.17, 26.75], [-6.33, -11.74, 26.39]], "relaxed_positions_A": [[-5.08, -0.23, 6.8], [-3.63, -3.8, 6.62], [-3.63, -1.03, 6.74], [-5.08, -6.21, 6.92], [-3.63, -5.27, 7.32], [-3.63, -2.59, 7.69], [-5.08, -2.32, 8.65], [-3.63, -5.25, 9.08], [-5.08, -5.19, 10.02], [-5.08, -2.2, 10.38], [-3.63, -1.36, 10.83], [-5.08, -6.58, 11.04], [-5.08, -3.79, 11.05], [-3.63, -7.38, 11.54], [-5.08, -4.01, 12.77], [-3.63, 0.0, 13.25], [-3.63, -4.82, 13.27], [-5.08, -2.43, 13.47], [-3.63, -1.59, 13.92], [-3.63, -6.22, 14.29], [-5.08, -6.19, 15.24], [-3.63, -1.41, 15.64], [-5.08, -1.38, 16.59], [-5.08, -6.0, 16.96], [-3.63, -5.17, 17.41], [-5.08, -2.78, 17.61], [-5.08, -7.6, 17.64], [-3.63, -3.58, 18.11], [-5.08, -0.22, 19.35], [-3.63, -3.8, 19.82], [-3.63, -1.03, 19.81], [-5.07, -6.24, 20.1], [-3.63, -5.37, 20.54], [-3.63, -2.41, 20.84], [-5.08, -2.32, 21.77], [-3.62, -5.04, 22.23], [-5.01, -4.91, 23.26], [-5.09, -2.1, 23.51], [-3.64, -1.21, 23.98], [-5.07, -6.37, 24.23], [-5.11, -3.58, 24.25], [-3.63, -7.25, 24.94], [-2.18, -0.23, 6.8], [-6.53, -3.8, 6.62], [-0.73, -1.03, 6.74], [-2.18, -6.21, 6.92], [-6.53, -5.27, 7.32], [-0.73, -2.59, 7.69], [-2.18, -2.32, 8.65], [-6.53, -5.25, 9.08], [-2.18, -5.19, 10.02], [-2.18, -2.2, 10.38], [-0.73, -1.36, 10.83], [-2.18, -6.58, 11.04], [-2.18, -3.79, 11.05], [-6.53, -7.38, 11.54], [-2.18, -4.01, 12.77], [-0.73, 0.0, 13.25], [-6.53, -4.82, 13.27], [-2.18, -2.43, 13.47], [-0.73, -1.59, 13.92], [-6.53, -6.22, 14.29], [-2.18, -6.19, 15.24], [-0.73, -1.41, 15.64], [-2.18, -1.38, 16.59], [-2.18, -6.0, 16.96], [-6.53, -5.17, 17.41], [-2.18, -2.78, 17.61], [-2.18, -7.6, 17.64], [-0.73, -3.58, 18.11], [-2.18, -0.22, 19.35], [-6.53, -3.82, 19.86], [-0.73, -1.02, 19.82], [-2.18, -6.24, 20.1], [-6.53, -5.41, 20.55], [-0.73, -2.4, 20.85], [-2.18, -2.33, 21.78], [-6.53, -5.34, 22.34], [-2.24, -4.9, 23.28], [-2.18, -2.09, 23.51], [-0.73, -1.07, 23.75], [-2.18, -6.35, 24.26], [-2.15, -3.57, 24.28], [-6.53, -7.02, 23.7], [-5.08, -7.83, 6.8], [-3.63, -11.4, 6.62], [-3.63, -8.63, 6.74], [-5.08, -13.8, 6.92], [-3.63, -12.86, 7.32], [-3.63, -10.19, 7.69], [-5.08, -9.92, 8.65], [-3.63, -12.85, 9.08], [-5.08, -12.78, 10.02], [-5.08, -9.79, 10.38], [-3.63, -8.96, 10.83], [-5.08, -14.18, 11.04], [-5.08, -11.39, 11.05], [-3.63, -14.98, 11.54], [-5.08, -11.61, 12.77], [-3.63, -7.6, 13.25], [-3.63, -12.42, 13.27], [-5.08, -10.03, 13.47], [-3.63, -9.19, 13.92], [-3.63, -13.82, 14.29], [-5.08, -13.79, 15.24], [-3.63, -9.0, 15.64], [-5.08, -8.97, 16.59], [-5.08, -13.6, 16.96], [-3.63, -12.77, 17.41], [-5.08, -10.37, 17.61], [-5.08, -15.19, 17.64], [-3.63, -11.18, 18.11], [-5.08, -7.81, 19.35], [-3.63, -11.45, 19.84], [-3.63, -8.63, 19.79], [-5.09, -13.85, 20.14], [-3.63, -13.03, 20.56], [-3.63, -10.02, 20.81], [-5.06, -10.0, 21.73], [-3.64, -13.0, 22.4], [-5.15, -12.45, 23.32], [-5.05, -9.64, 23.43], [-3.61, -8.74, 23.8], [-5.13, -13.97, 24.27], [-5.09, -11.1, 24.26], [-3.64, -14.56, 23.65], [-2.18, -7.83, 6.8], [-6.53, -11.4, 6.62], [-6.53, -8.63, 6.74], [-7.98, -13.8, 6.92], [-6.53, -12.86, 7.32], [-6.53, -10.19, 7.69], [-2.18, -9.92, 8.65], [-6.53, -12.85, 9.08], [-7.98, -12.78, 10.02], [-2.18, -9.79, 10.38], [-6.53, -8.96, 10.83], [-7.98, -14.18, 11.04], [-2.18, -11.39, 11.05], [-6.53, -14.98, 11.54], [-7.98, -11.61, 12.77], [-6.53, -7.6, 13.25], [-6.53, -12.42, 13.27], [-2.18, -10.03, 13.47], [-6.53, -9.19, 13.92], [-6.53, -13.82, 14.29], [-7.98, -13.79, 15.24], [-6.53, -9.0, 15.64], [-2.18, -8.97, 16.59], [-7.98, -13.6, 16.96], [-6.53, -12.77, 17.41], [-2.18, -10.37, 17.61], [-7.98, -15.19, 17.64], [-6.53, -11.18, 18.11], [-2.18, -7.81, 19.35], [-6.53, -11.42, 19.81], [-6.53, -8.62, 19.82], [-7.98, -13.85, 20.14], [-6.53, -12.97, 20.57], [-6.53, -10.03, 20.83], [-2.19, -10.01, 21.72], [-6.54, -12.65, 22.27], [-7.92, -12.46, 23.33], [-2.18, -9.65, 23.42], [-6.52, -8.69, 23.61], [-7.96, -13.97, 24.27], [-2.13, -11.11, 24.27], [-6.55, -14.86, 24.75], [-5.1, -13.43, 36.58], [-2.19, -1.27, 36.58], [-6.54, -14.94, 36.46], [-5.1, -13.43, 34.53], [-2.19, -1.28, 34.53], [-3.65, -14.95, 34.42], [-6.55, -14.95, 32.51], [-5.09, -13.43, 32.35], [-2.19, -1.27, 32.35], [-3.64, -14.98, 30.7], [-6.52, -14.97, 30.47], [-6.54, -14.98, 28.63], [-5.1, -13.6, 28.57], [-2.33, -1.27, 28.44], [-6.57, -15.03, 26.36], [-3.64, -14.94, 26.9], [-5.1, -1.27, 36.58], [-5.09, -4.31, 36.58], [-0.74, -2.79, 36.46], [-5.1, -1.27, 34.53], [-5.09, -4.32, 34.53], [-3.65, -2.8, 34.42], [-0.74, -2.8, 32.51], [-5.09, -1.28, 32.35], [-5.09, -4.31, 32.35], [-3.61, -2.89, 30.61], [-0.89, -2.57, 30.47], [-0.72, -2.8, 28.56], [-5.17, -1.09, 28.64], [-5.1, -4.09, 28.75], [-0.54, -2.47, 26.7], [-3.65, -2.82, 26.52], [-5.1, -7.35, 36.58], [-5.09, -10.39, 36.58], [-6.54, -8.87, 36.46], [-5.1, -7.35, 34.53], [-5.09, -10.4, 34.53], [-3.65, -8.88, 34.42], [-6.55, -8.87, 32.51], [-5.09, -7.35, 32.35], [-5.09, -10.39, 32.35], [-3.59, -8.89, 30.57], [-6.58, -8.97, 30.39], [-6.44, -8.8, 28.42], [-5.03, -7.37, 28.56], [-4.99, -10.46, 28.53], [-6.66, -9.28, 26.65], [-3.4, -9.81, 26.32], [-2.19, -4.31, 36.58], [-2.19, -7.35, 36.58], [-3.64, -5.83, 36.46], [-2.19, -4.31, 34.53], [-2.19, -7.36, 34.53], [-6.55, -5.84, 34.42], [-3.64, -5.83, 32.51], [-2.19, -4.32, 32.35], [-2.19, -7.35, 32.35], [-6.52, -5.85, 30.55], [-3.57, -5.75, 30.36], [-3.56, -5.97, 28.42], [-2.05, -4.26, 28.44], [-2.11, -7.33, 28.49], [-3.89, -5.24, 26.73], [-6.43, -4.94, 26.18], [-2.19, -10.39, 36.58], [-8.0, -13.43, 36.58], [-3.64, -11.91, 36.46], [-2.19, -10.39, 34.53], [-7.99, -13.44, 34.53], [-6.55, -11.91, 34.42], [-3.64, -11.91, 32.51], [-2.19, -10.39, 32.35], [-8.0, -13.43, 32.35], [-6.49, -11.8, 30.59], [-3.71, -12.06, 30.48], [-3.57, -11.97, 28.56], [-2.18, -10.59, 28.56], [-7.94, -13.49, 28.53], [-3.8, -12.27, 26.72], [-6.33, -11.79, 26.53]], "largest_force_eV_per_A": 0.054}, "notes_on_the_results": {"warnings": ["Alone, the slab of Si₃N₄ has states deep in its gap, as a face that isn't fully reconstructed does. Its bare levels, the dipole and the work may therefore be far from a real surface's."]}, "run_times": ["structure search with the learned potential PET-MAD and D3 (248 atoms): 830 s on 16 vCPUs (AMD EPYC).", "r²SCAN+rVV10 potentials and edges of a bulk crystal in our DFT code (14 atoms): 7 s on 16 vCPUs (AMD EPYC).", "HSE06 band edges of a bulk crystal in our DFT code (14 atoms): 12 s on 16 vCPUs (AMD EPYC).", "r²SCAN+rVV10 relaxation of a slab in our DFT code, 6 runs (80 to 248 atoms): 99 to 2,691 s each on 16 vCPUs (AMD EPYC).", "r²SCAN+rVV10 single point of a slab in our DFT code, 5 runs (80 to 248 atoms): 50 to 320 s each on 16 vCPUs (AMD EPYC)."]}